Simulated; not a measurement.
{"series": "Reactions of Ru(EtCp)(dmpd) in the gas: exchange at Ru–EtCp", "what_changes": "the other molecule", "about": "These values are gathered from the members' own records, and the series may have further members that aren't given here. A pair of members is compared in the methods that have both. The methods disagree on it if two put it in opposite orders, each by more than any stated margin, and it's otherwise too close to tell if one is within that margin. Signs are counted likewise. A percentage is null where the mean size is within the margin. Agreement between methods doesn't show that they're right.", "quantities": [{"quantity": "the reaction's enthalpy at 298 K, in kJ/mol", "methods_and_checks": ["Single points in def2-TZVPD in PySCF, on ωB97X-D3(BJ) structures (or in a few cases ωB97X-V's) that the learned potential OrbMol-v2 proposed, with harmonic thermal terms. Each is one reaction of free molecules in the gas, which was listed by rule, and the pair may react faster in another way. Against measurements on small molecules, ωB97M-V missed three of our five marks. Its reaction enthalpies are off by 7 kJ/mol on average (8%) in 27 cases with no transition metal, which passed, and by 20 (24%) in 14 with one, which missed. Its 16 rates of abstraction are off threefold on average, which passed. Its 12 other rates are off twentyfold, and their changes between like cases by 106%, which missed. The worst are its only two of transition metals: Ti(NMe2)4 with NH3 is ten million times too slow, for no known reason, and Fe(CO)4 with H2, which changes spin, 20,000 times too fast. Its 20 activation energies are off by 7 kJ/mol (42%), which missed. In that order CCSD(T), which lacks that Ti case, is off by 6%, 16%, elevenfold, eightfold and 21%. Four more cases have no calculated rate. Nearly all the rates are of silanes and germanes, and none is of Mo, W, Ru, Rh or Ir, nor of an exchange between centres, a silylation, an addition to an oxo or a transfer of O."], "members": [{"member": "Ru(EtCp)(dmpd) + Al(CH3)3 → Ru(dmpd)(CH3) + Al(EtCp)(CH3)2 (dmpd is 2,4-dimethylpentadienyl, C7H11) (EtCp is ethylcyclopentadienyl, C7H9)", "ωB97M-V": 246.9, "PW6B95-D3(BJ)": 232.4, "PBE0-D3(BJ)": 233.3, "r²SCAN-D4": 224.7}, {"member": "Ru(EtCp)(dmpd) + AlCl3 → Ru(dmpd)Cl + Al(EtCp)Cl2 (dmpd is 2,4-dimethylpentadienyl, C7H11) (EtCp is ethylcyclopentadienyl, C7H9)", "note": "Its own record has doubts.", "ωB97M-V": 201.9, "PW6B95-D3(BJ)": 183.0, "PBE0-D3(BJ)": 184.8, "r²SCAN-D4": 181.2}, {"member": "Ru(EtCp)(dmpd) + AlH3 → RuH(dmpd) + AlH2(EtCp) (dmpd is 2,4-dimethylpentadienyl, C7H11) (EtCp is ethylcyclopentadienyl, C7H9)", "note": "Its own record has doubts.", "ωB97M-V": 218.1, "PW6B95-D3(BJ)": 205.6, "PBE0-D3(BJ)": 205.6, "r²SCAN-D4": 198.2}, {"member": "Ru(EtCp)(dmpd) + CH3OH → Ru(CH3O)(dmpd) + EtCpH (dmpd is 2,4-dimethylpentadienyl, C7H11) (EtCp is ethylcyclopentadienyl, C7H9)", "ωB97M-V": 218.4, "PW6B95-D3(BJ)": 212.0, "PBE0-D3(BJ)": 208.1, "r²SCAN-D4": 186.4}, {"member": "Ru(EtCp)(dmpd) + HCOOH → Ru(HCOO)(dmpd) + EtCpH (dmpd is 2,4-dimethylpentadienyl, C7H11) (EtCp is ethylcyclopentadienyl, C7H9)", "ωB97M-V": 153.7, "PW6B95-D3(BJ)": 152.3, "PBE0-D3(BJ)": 155.6, "r²SCAN-D4": 136.9}, {"member": "Ru(EtCp)(dmpd) + HCl → Ru(dmpd)Cl + EtCpH (dmpd is 2,4-dimethylpentadienyl, C7H11) (EtCp is ethylcyclopentadienyl, C7H9)", "ωB97M-V": 155.9, "PW6B95-D3(BJ)": 147.3, "PBE0-D3(BJ)": 143.9, "r²SCAN-D4": 133.2}, {"member": "Ru(EtCp)(dmpd) + HI → Ru(dmpd)I + EtCpH (dmpd is 2,4-dimethylpentadienyl, C7H11) (EtCp is ethylcyclopentadienyl, C7H9)", "note": "Its own record has doubts.", "ωB97M-V": 135.2, "PW6B95-D3(BJ)": 124.2, "PBE0-D3(BJ)": 119.2, "r²SCAN-D4": 114.0}, {"member": "Ru(EtCp)(dmpd) + N2H4 → Ru(NH2NH)(dmpd) + EtCpH (dmpd is 2,4-dimethylpentadienyl, C7H11) (EtCp is ethylcyclopentadienyl, C7H9)", "note": "Its own record has doubts.", "ωB97M-V": 196.0, "PW6B95-D3(BJ)": 192.3, "PBE0-D3(BJ)": 187.9, "r²SCAN-D4": 170.6}, {"member": "Ru(EtCp)(dmpd) + SiH4 → Ru(SiH3)(dmpd) + EtCpH (dmpd is 2,4-dimethylpentadienyl, C7H11) (EtCp is ethylcyclopentadienyl, C7H9)", "note": "Its own record has doubts.", "ωB97M-V": 254.1, "PW6B95-D3(BJ)": 249.0, "PBE0-D3(BJ)": 240.2, "r²SCAN-D4": 237.1}], "agreement": {"margin": 4.0, "all methods": {"on_each_member's_sign": {"agree": 9, "disagree": 0}, "on_each_pair's_order": {"agree": 33, "disagree": 2, "too_close_to_tell": 1}}, "PW6B95-D3(BJ) against ωB97M-V": {"on_each_member's_sign": {"agree": 9, "disagree": 0}, "on_each_pair's_order": {"agree": 33, "disagree": 1, "too_close_to_tell": 2}, "mean_difference": -9.12, "mean_absolute_difference_as_percent_of_the_mean_size": 4.6, "mean_absolute_difference_in_changes_between_members_as_percent_of_their_mean_size": 13.5}, "PBE0-D3(BJ) against ωB97M-V": {"on_each_member's_sign": {"agree": 9, "disagree": 0}, "on_each_pair's_order": {"agree": 33, "disagree": 0, "too_close_to_tell": 3}, "mean_difference": -11.3, "mean_absolute_difference_as_percent_of_the_mean_size": 5.9, "mean_absolute_difference_in_changes_between_members_as_percent_of_their_mean_size": 12.0}, "r²SCAN-D4 against ωB97M-V": {"on_each_member's_sign": {"agree": 9, "disagree": 0}, "on_each_pair's_order": {"agree": 34, "disagree": 0, "too_close_to_tell": 2}, "mean_difference": -22.0, "mean_absolute_difference_as_percent_of_the_mean_size": 11.1, "mean_absolute_difference_in_changes_between_members_as_percent_of_their_mean_size": 10.3}}}, {"quantity": "the enthalpy of the fastest path's highest saddle over the free reactants at 298 K, in kJ/mol", "methods_and_checks": ["Single points in def2-TZVPD in PySCF, on ωB97X-D3(BJ) structures (or in a few cases ωB97X-V's) that the learned potential OrbMol-v2 proposed, with harmonic thermal terms. Each is one reaction of free molecules in the gas, which was listed by rule, and the pair may react faster in another way. Against measurements on small molecules, ωB97M-V missed three of our five marks. Its reaction enthalpies are off by 7 kJ/mol on average (8%) in 27 cases with no transition metal, which passed, and by 20 (24%) in 14 with one, which missed. Its 16 rates of abstraction are off threefold on average, which passed. Its 12 other rates are off twentyfold, and their changes between like cases by 106%, which missed. The worst are its only two of transition metals: Ti(NMe2)4 with NH3 is ten million times too slow, for no known reason, and Fe(CO)4 with H2, which changes spin, 20,000 times too fast. Its 20 activation energies are off by 7 kJ/mol (42%), which missed. In that order CCSD(T), which lacks that Ti case, is off by 6%, 16%, elevenfold, eightfold and 21%. Four more cases have no calculated rate. Nearly all the rates are of silanes and germanes, and none is of Mo, W, Ru, Rh or Ir, nor of an exchange between centres, a silylation, an addition to an oxo or a transfer of O."], "members": [{"member": "Ru(EtCp)(dmpd) + Al(CH3)3 → Ru(dmpd)(CH3) + Al(EtCp)(CH3)2 (dmpd is 2,4-dimethylpentadienyl, C7H11) (EtCp is ethylcyclopentadienyl, C7H9)", "ωB97M-V": 124.1, "PW6B95-D3(BJ)": 115.9, "PBE0-D3(BJ)": 120.0, "r²SCAN-D4": 111.3}, {"member": "Ru(EtCp)(dmpd) + AlCl3 → Ru(dmpd)Cl + Al(EtCp)Cl2 (dmpd is 2,4-dimethylpentadienyl, C7H11) (EtCp is ethylcyclopentadienyl, C7H9)", "note": "Its own record has doubts.", "ωB97M-V": 37.9, "PW6B95-D3(BJ)": 28.6, "PBE0-D3(BJ)": 23.4, "r²SCAN-D4": 15.0}, {"member": "Ru(EtCp)(dmpd) + AlH3 → RuH(dmpd) + AlH2(EtCp) (dmpd is 2,4-dimethylpentadienyl, C7H11) (EtCp is ethylcyclopentadienyl, C7H9)", "note": "Its own record has doubts.", "ωB97M-V": 46.7, "PW6B95-D3(BJ)": 32.6, "PBE0-D3(BJ)": 34.3, "r²SCAN-D4": 27.6}, {"member": "Ru(EtCp)(dmpd) + CH3OH → Ru(CH3O)(dmpd) + EtCpH (dmpd is 2,4-dimethylpentadienyl, C7H11) (EtCp is ethylcyclopentadienyl, C7H9)", "ωB97M-V": 167.6, "PW6B95-D3(BJ)": 166.0, "PBE0-D3(BJ)": 151.6, "r²SCAN-D4": 122.4}, {"member": "Ru(EtCp)(dmpd) + HCOOH → Ru(HCOO)(dmpd) + EtCpH (dmpd is 2,4-dimethylpentadienyl, C7H11) (EtCp is ethylcyclopentadienyl, C7H9)", "ωB97M-V": 159.1, "PW6B95-D3(BJ)": 148.9, "PBE0-D3(BJ)": 151.5, "r²SCAN-D4": 133.7}, {"member": "Ru(EtCp)(dmpd) + HCl → Ru(dmpd)Cl + EtCpH (dmpd is 2,4-dimethylpentadienyl, C7H11) (EtCp is ethylcyclopentadienyl, C7H9)", "ωB97M-V": 114.9, "PW6B95-D3(BJ)": 103.7, "PBE0-D3(BJ)": 100.2, "r²SCAN-D4": 86.9}, {"member": "Ru(EtCp)(dmpd) + HI → Ru(dmpd)I + EtCpH (dmpd is 2,4-dimethylpentadienyl, C7H11) (EtCp is ethylcyclopentadienyl, C7H9)", "note": "Its own record has doubts.", "ωB97M-V": 163.0, "PW6B95-D3(BJ)": 147.2, "PBE0-D3(BJ)": 138.5, "r²SCAN-D4": 130.9}, {"member": "Ru(EtCp)(dmpd) + N2H4 → Ru(NH2NH)(dmpd) + EtCpH (dmpd is 2,4-dimethylpentadienyl, C7H11) (EtCp is ethylcyclopentadienyl, C7H9)", "note": "Its own record has doubts.", "ωB97M-V": 159.0, "PW6B95-D3(BJ)": 157.0, "PBE0-D3(BJ)": 137.3, "r²SCAN-D4": 113.9}, {"member": "Ru(EtCp)(dmpd) + SiH4 → Ru(SiH3)(dmpd) + EtCpH (dmpd is 2,4-dimethylpentadienyl, C7H11) (EtCp is ethylcyclopentadienyl, C7H9)", "note": "Its own record has doubts.", "ωB97M-V": 136.4, "PW6B95-D3(BJ)": 138.6, "PBE0-D3(BJ)": 119.5, "r²SCAN-D4": 116.0}], "agreement": {"margin": 4.0, "all methods": {"on_each_member's_sign": {"agree": 9, "disagree": 0}, "on_each_pair's_order": {"agree": 27, "disagree": 4, "too_close_to_tell": 5}}, "PW6B95-D3(BJ) against ωB97M-V": {"on_each_member's_sign": {"agree": 9, "disagree": 0}, "on_each_pair's_order": {"agree": 32, "disagree": 0, "too_close_to_tell": 4}, "mean_difference": -7.8, "mean_absolute_difference_as_percent_of_the_mean_size": 6.7, "mean_absolute_difference_in_changes_between_members_as_percent_of_their_mean_size": 13.1}, "PBE0-D3(BJ) against ωB97M-V": {"on_each_member's_sign": {"agree": 9, "disagree": 0}, "on_each_pair's_order": {"agree": 31, "disagree": 0, "too_close_to_tell": 5}, "mean_difference": -14.7, "mean_absolute_difference_as_percent_of_the_mean_size": 11.9, "mean_absolute_difference_in_changes_between_members_as_percent_of_their_mean_size": 13.6}, "r²SCAN-D4 against ωB97M-V": {"on_each_member's_sign": {"agree": 9, "disagree": 0}, "on_each_pair's_order": {"agree": 29, "disagree": 2, "too_close_to_tell": 5}, "mean_difference": -27.9, "mean_absolute_difference_as_percent_of_the_mean_size": 22.6, "mean_absolute_difference_in_changes_between_members_as_percent_of_their_mean_size": 23.8}}}]}